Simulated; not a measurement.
{"material": "P2₁/m PbTi₃O₇(001) on F-43m ZnSe(111)A", "family": "junctions of semiconductors and insulators", "design": {"substrate": "ZnSe", "film": "PbTi3O7", "fit": 1}, "method": "One abrupt interface between two stoichiometric slabs in vacuum, at 0 K, with the film strained to the substrate. Indices are on the axes of each space group's standard setting. Each crystal was relaxed beforehand in r²SCAN+rVV10 in VASP. The learned potential PET-MAD ranked its faces and endings, and with D3 chose the arrangement, and but for magnetic metals and some other magnets set the film's thinning and inner displacements and each slab's far face, which DFT holds as they are. r²SCAN+rVV10 in our DFT code (PAW, 480 eV, dipole correction) relaxed up to 6 Å on each side of the interface, and the same atoms of each slab alone, for up to three pairs of endings. The values are those of the pair with the highest work of separation less the cost of its two cuts, which is the potential's less what the bare slabs gain in DFT. Band edges are those of the unstrained bulk crystals in HSE06, plus any spin–orbit shift from r²SCAN in VASP, lined up by the atoms' potentials in each slab's middle, and followed to the interface along any field there.", "check_against_measurements": {"summary": "The valence offsets were compared with published measurements on 103 pairs, whatever face was measured, and the conduction offsets on 40, many of them derived from measured gaps. They were 0.91 and 0.93 eV off (root mean square). Half of the valence offsets were within 0.38 eV, but 19 missed by over 1 eV, and the worst by 3.9 eV. Sorted afterwards, those with a face that is said to be made neutral by a partly filled plane, or with a warning of a field, did no better than predicting no change, and those with a gap of over 6 eV were about 1.2 eV off. The work and the dipole are unchecked. About a fifth of the library was added after this comparison: most of its magnets, ordered alloys and semimetals, every crystal of over 24 atoms, and those with Pr, Nd or a noble gas.", "properties": {"valence offset": {"bar": "missed, with a mean error in a change of 0.92 eV, against a bar of 0.35 and 1.76 for predicting no change", "least_change_taken_as_resolved": "0.95 eV"}, "conduction offset": {"bar": "missed, with a mean error in a change of 0.70 eV, against a bar of 0.35 and 1.42 for predicting no change", "least_change_taken_as_resolved": "0.95 eV"}}}, "known_limit": "Our DFT code often warns that a k-mesh, which is shifted off Γ, lacks the crystal's symmetry. For 107 bulk crystals with that warning, the HSE06 gaps were within 0.1 eV of VASP's. Its effect on the slabs is untested.", "warnings": ["Nothing tests how far the two crystals would react in time, or whether this interface could be grown. Other faces, endings or oxygen contents can give very different values."], "caution": "Some of these results are doubtful; see the notes after them.", "substrate": {"formula": "ZnSe", "space_group": "F-43m", "lattice_lengths_A": [5.645, 5.645, 5.645], "face": "(111)A", "cells_in_the_ending": 4, "outer_planes_before_relaxing": "Zn₃, Se₄ at 0.8 Å", "on_the_relaxed_bare_face": "each element's outermost atom lies at a depth of 0.0 Å for Zn and 0.1 Å for Se", "hse06_gap_eV": 2.34, "r2scan_rvv10_gap_without_spin_orbit_coupling_eV": 1.87, "spin_orbit_coupling_included": true, "bare_ionisation_energy_eV": 5.52, "bare_electron_affinity_eV": 3.17}, "film": {"formula": "PbTi3O7", "space_group": "P2_1/m", "lattice_lengths_A": [6.585, 3.808, 10.722], "face": "(001)", "cells_in_the_ending": 1, "outer_planes_before_relaxing": "O, TiO at 0.8 Å, O at 1.0 Å, Ti at 1.6 Å", "on_the_relaxed_bare_face": "each element's outermost atom lies at a depth of 0.0 Å for O, 0.5 Å for Ti and 5.4 Å for Pb", "note": "The lattice lengths are the unstrained crystal's, and the bare levels the strained film's.", "hse06_gap_eV": 3.29, "r2scan_rvv10_gap_without_spin_orbit_coupling_eV": 2.32, "spin_orbit_coupling_included": true, "bare_ionisation_energy_eV": 7.01, "bare_electron_affinity_eV": 3.72}, "fit": "2 cells of PbTi₃O₇(001) on 4 of ZnSe(111)A, with [110] along [10-1], in 55.2 Å² and 144 atoms; the film is strained by +5.0% and +4.8% in the plane and −3.7% along its normal", "values": {"valence_offset_eV": -1.45, "conduction_offset_eV": -0.51, "work_of_separation_J_per_m2": 0.79, "shortest_distance_across_A": 2.02, "interface_dipole_eV": 0.04, "alignment": "staggered (type II), with the lower conduction edge in PbTi₃O₇ and the higher valence edge in ZnSe"}, "standard_errors": {}, "definitions": {"valence_offset_eV": "The film's valence edge less the substrate's.", "conduction_offset_eV": "The film's conduction edge less the substrate's.", "work_of_separation_J_per_m2": "The energy to part the interface into two relaxed slabs, with the film still strained.", "shortest_distance_across_A": "The shortest distance between an atom of the substrate and one of the film.", "interface_dipole_eV": "How far joining raises the film's levels against the substrate's, from where a common vacuum level puts them."}, "search": ["the learned potential PET-MAD, with D3's dispersion, relaxed 64 placings of 4 pairs of endings, and has a work of separation of 0.85 J/m² for this one", "ZnSe(111)A is made neutral by a partly filled outer plane, and ends, before relaxing and in 4 cells of its face, in Zn₃, Se₄ at 0.8 Å", "PbTi₃O₇ ends, before relaxing and in one cell of its face, in O, TiO at 0.8 Å, O at 1.0 Å, Ti at 1.6 Å"], "other_endings": ["in the same DFT with PbTi₃O₇ ending in PbO, TiO at 0.9 Å, O at 1.3 Å, O₂ at 2.5 Å, which ranks 0.05 J/m² behind: valence offset −1.73 eV, conduction offset −0.79 eV, dipole −0.67 eV and work of separation 0.74 J/m², with a bare ionisation energy of 6.58 eV for PbTi₃O₇ and O–Zn nearest across (its joined cell's furthest atom, of Pb, moved 1.08 Å; less sure, for a field in a slab and a rearranged bare slab)", "in the same DFT with ZnSe ending in Se, Zn₄ at 2.4 Å and PbTi₃O₇ ending in PbO, TiO at 0.9 Å, O at 1.3 Å, O₂ at 2.5 Å, which ranks 0.36 J/m² behind: valence offset −0.66 eV, conduction offset +0.28 eV, dipole −0.43 eV and work of separation 0.57 J/m², with a bare ionisation energy of 6.35 eV for ZnSe, a bare ionisation energy of 6.58 eV for PbTi₃O₇ and O–Zn nearest across (its joined cell's furthest atom, of Se, moved 2.06 Å; less sure, for a field in a slab, a rearranged joined cell and a rearranged bare slab)"], "bonding": "shortest distance across 2.02 Å (O–Zn, the film's atom first); contacts within 1.17 times their covalent radii and 0.7 Å of both atoms' shortest: O–Zn 3.6 per nm² at 2.02–2.03 Å, Ti–Se 3.6 per nm² at 2.79 Å", "structure": {"cell_A": [[7.983, 0.0, 0.0], [-3.991, 6.913, 0.0], [0.0, 0.0, 56.0]], "symbols": "Zn Se Se Se Se Zn Zn Zn Zn Se Se Se Se Zn Zn Zn Zn Se Se Se Se Zn Zn Zn Zn Se Se Se Se Zn Zn Zn Zn Se Se Se Se Zn Zn Zn Zn Se Se Se Se Zn Zn Zn Zn Se Se Se Se Zn Zn Zn O Pb Ti O O O O Ti Pb O O Ti O O Ti O O Ti O O Ti O O Pb Ti O O O O Ti Pb O O Ti O O Ti O O Ti O O Ti O O Pb Ti O O O O Ti Pb O O Ti O O Ti O O Ti O O Ti O O Pb Ti O O O O Ti Pb O O Ti O O Ti O O Ti O O Ti O", "substrate_atoms": 56, "positions_from_the_learned_potential_A": [[5.97, 1.14, 6.9], [2.01, 5.81, 7.7], [4.04, 2.28, 7.7], [-1.99, 5.76, 7.57], [-0.06, 2.27, 7.67], [-3.84, 6.83, 8.62], [-1.99, 3.61, 8.62], [-0.13, 6.83, 8.62], [1.98, 3.44, 8.43], [-3.99, 6.91, 11.05], [-2.0, 3.46, 11.04], [-0.0, 6.91, 11.05], [1.99, 3.45, 10.91], [2.0, 1.15, 11.82], [-0.0, 4.61, 11.82], [5.99, 1.15, 11.82], [3.99, 4.61, 11.82], [2.0, 1.15, 14.26], [-0.0, 4.61, 14.26], [5.99, 1.15, 14.26], [3.99, 4.61, 14.26], [3.99, 2.3, 15.08], [2.0, 5.76, 15.08], [0.0, 2.3, 15.08], [-2.0, 5.76, 15.08], [3.99, 2.3, 17.52], [2.0, 5.76, 17.52], [0.0, 2.3, 17.52], [-2.0, 5.76, 17.52], [-2.0, 3.46, 18.34], [-0.0, 0.0, 18.34], [2.0, 3.46, 18.34], [3.99, -0.0, 18.34], [-2.0, 3.46, 20.78], [-0.0, 0.0, 20.78], [2.0, 3.46, 20.78], [3.99, -0.0, 20.78], [0.0, 4.61, 21.59], [2.0, 1.15, 21.59], [3.99, 4.61, 21.59], [5.99, 1.15, 21.59], [-0.01, 4.61, 24.05], [1.99, 1.15, 24.01], [3.99, 4.61, 24.02], [5.98, 1.15, 24.03], [2.0, 5.76, 24.85], [3.98, 2.31, 24.82], [-2.0, 5.76, 24.91], [-0.0, 2.29, 24.85], [2.1, 5.83, 27.32], [4.03, 2.29, 27.24], [-2.25, 5.91, 27.27], [-0.01, 2.18, 27.31], [-1.91, 3.62, 27.73], [-0.1, 6.77, 27.73], [1.97, 3.47, 27.48], [3.31, 0.4, 49.1], [5.39, 1.51, 48.78], [4.16, 4.53, 47.8], [-2.57, 6.11, 47.63], [2.6, 5.4, 47.79], [5.56, 1.43, 46.41], [2.85, 0.69, 46.05], [4.03, 2.27, 45.8], [1.82, 5.8, 45.69], [-3.65, 6.77, 45.15], [4.23, 2.18, 43.92], [-3.46, 6.71, 43.35], [6.72, 0.75, 43.17], [3.53, 4.86, 43.01], [5.27, 1.5, 42.48], [0.11, 6.86, 42.09], [3.26, 2.73, 41.51], [4.08, 4.63, 41.12], [5.82, 1.26, 40.59], [2.64, 5.37, 40.42], [0.84, 6.34, 40.25], [3.16, 0.49, 39.67], [1.09, 6.26, 38.46], [7.66, 0.26, 38.24], [3.46, 0.41, 37.7], [4.6, 1.92, 37.46], [3.82, 4.65, 37.31], [6.92, 0.67, 36.07], [0.15, 6.85, 35.92], [5.3, 1.47, 35.66], [3.11, 5.09, 35.14], [3.66, 2.51, 34.92], [5.54, 1.4, 33.64], [3.88, 2.4, 33.12], [-3.88, 6.85, 33.04], [2.84, 0.67, 32.77], [6.72, 0.72, 32.33], [1.62, 5.98, 31.98], [4.1, 2.25, 31.17], [2.93, 0.63, 30.82], [6.85, 0.66, 30.41], [3.52, 4.86, 30.06], [1.86, 5.81, 30.14], [0.24, 6.78, 29.71], [5.3, 3.86, 49.1], [-0.59, 4.97, 48.78], [2.17, 1.07, 47.8], [3.41, 2.65, 47.63], [0.61, 1.95, 47.79], [-0.42, 4.89, 46.41], [4.84, 4.14, 46.05], [-1.96, 5.72, 45.8], [-0.18, 2.34, 45.69], [2.34, 3.31, 45.15], [-1.76, 5.64, 43.92], [2.52, 3.25, 43.35], [0.73, 4.2, 43.17], [1.54, 1.41, 43.01], [-0.71, 4.96, 42.48], [-1.88, 3.4, 42.09], [-2.73, 6.18, 41.51], [2.09, 1.17, 41.12], [-0.17, 4.72, 40.59], [0.64, 1.92, 40.42], [-1.15, 2.89, 40.25], [5.16, 3.94, 39.67], [-0.91, 2.8, 38.46], [1.67, 3.72, 38.24], [5.46, 3.87, 37.7], [-1.38, 5.38, 37.46], [1.83, 1.19, 37.31], [0.93, 4.12, 36.07], [-1.85, 3.4, 35.92], [-0.69, 4.93, 35.66], [1.11, 1.64, 35.14], [-2.32, 5.97, 34.92], [-0.44, 4.85, 33.63], [-2.1, 5.85, 33.12], [2.11, 3.4, 33.02], [4.84, 4.13, 32.77], [0.74, 4.18, 32.31], [-0.38, 2.52, 31.97], [-1.91, 5.72, 31.17], [4.92, 4.08, 30.82], [0.87, 4.12, 30.39], [1.55, 1.46, 30.06], [-0.15, 2.32, 30.14], [-1.75, 3.33, 29.71]], "relaxed_positions_A": [[5.97, 1.14, 6.9], [2.01, 5.81, 7.7], [4.04, 2.28, 7.7], [-1.99, 5.76, 7.57], [-0.06, 2.27, 7.67], [-3.84, 6.83, 8.62], [-1.99, 3.61, 8.62], [-0.13, 6.83, 8.62], [1.98, 3.44, 8.43], [-3.99, 6.91, 11.05], [-2.0, 3.46, 11.04], [-0.0, 6.91, 11.05], [1.99, 3.45, 10.91], [2.0, 1.15, 11.82], [0.0, 4.61, 11.82], [5.99, 1.15, 11.82], [3.99, 4.61, 11.82], [2.0, 1.15, 14.26], [0.0, 4.61, 14.26], [5.99, 1.15, 14.26], [3.99, 4.61, 14.26], [3.99, 2.3, 15.08], [2.0, 5.76, 15.08], [0.0, 2.3, 15.08], [-2.0, 5.76, 15.08], [3.99, 2.3, 17.52], [2.0, 5.76, 17.52], [0.0, 2.3, 17.52], [-2.0, 5.76, 17.52], [-2.0, 3.46, 18.34], [0.0, 0.0, 18.34], [2.0, 3.46, 18.34], [3.99, 0.0, 18.34], [-2.0, 3.46, 20.78], [0.0, 0.0, 20.78], [2.0, 3.46, 20.78], [3.99, 0.0, 20.78], [0.0, 4.61, 21.59], [2.0, 1.15, 21.59], [3.99, 4.61, 21.59], [5.99, 1.15, 21.59], [-0.02, 4.62, 24.06], [1.99, 1.15, 24.02], [3.99, 4.62, 24.02], [5.98, 1.15, 24.04], [2.0, 5.76, 24.83], [3.98, 2.31, 24.83], [-2.02, 5.78, 24.94], [-0.0, 2.3, 24.83], [2.1, 5.82, 27.34], [4.04, 2.28, 27.26], [-2.27, 5.92, 27.31], [-0.01, 2.18, 27.33], [-1.91, 3.63, 27.72], [-0.11, 6.77, 27.72], [1.98, 3.46, 27.51], [3.3, 0.41, 49.09], [5.39, 1.52, 48.78], [4.15, 4.53, 47.79], [-2.58, 6.11, 47.62], [2.6, 5.41, 47.79], [5.55, 1.44, 46.4], [2.84, 0.69, 46.05], [4.02, 2.27, 45.8], [1.81, 5.8, 45.68], [-3.66, 6.77, 45.14], [4.22, 2.19, 43.91], [-3.47, 6.72, 43.34], [6.71, 0.75, 43.17], [3.53, 4.87, 43.0], [5.27, 1.51, 42.47], [0.1, 6.86, 42.09], [3.25, 2.73, 41.5], [4.08, 4.63, 41.11], [5.81, 1.27, 40.59], [2.63, 5.38, 40.41], [0.84, 6.35, 40.24], [3.15, 0.49, 39.66], [1.08, 6.26, 38.45], [7.65, 0.27, 38.23], [3.45, 0.42, 37.7], [4.59, 1.93, 37.45], [3.81, 4.66, 37.3], [6.91, 0.67, 36.07], [0.14, 6.86, 35.91], [5.29, 1.48, 35.66], [3.1, 5.1, 35.13], [3.66, 2.52, 34.91], [5.54, 1.4, 33.65], [3.9, 2.41, 33.1], [-3.88, 6.85, 33.03], [2.85, 0.66, 32.76], [6.72, 0.71, 32.32], [1.61, 5.98, 31.98], [4.12, 2.24, 31.18], [2.94, 0.63, 30.82], [6.86, 0.66, 30.4], [3.52, 4.85, 30.07], [1.86, 5.78, 30.12], [0.23, 6.78, 29.72], [5.29, 3.87, 49.09], [-0.6, 4.97, 48.78], [2.16, 1.08, 47.79], [3.4, 2.65, 47.62], [0.6, 1.95, 47.79], [-0.43, 4.9, 46.4], [4.83, 4.15, 46.05], [-1.97, 5.73, 45.8], [-0.18, 2.35, 45.68], [2.33, 3.31, 45.14], [-1.77, 5.65, 43.91], [2.52, 3.26, 43.34], [0.73, 4.21, 43.17], [1.53, 1.41, 43.0], [-0.72, 4.96, 42.47], [-1.89, 3.41, 42.09], [-2.74, 6.19, 41.5], [2.08, 1.17, 41.11], [-0.18, 4.72, 40.59], [0.63, 1.92, 40.41], [-1.16, 2.89, 40.24], [5.15, 3.95, 39.66], [-0.92, 2.81, 38.45], [1.67, 3.72, 38.23], [5.45, 3.87, 37.7], [-1.39, 5.38, 37.45], [1.82, 1.2, 37.3], [0.92, 4.13, 36.07], [-1.85, 3.4, 35.91], [-0.7, 4.93, 35.66], [1.11, 1.64, 35.13], [-2.33, 5.98, 34.91], [-0.44, 4.85, 33.64], [-2.08, 5.86, 33.11], [2.11, 3.39, 33.01], [4.84, 4.12, 32.76], [0.74, 4.17, 32.3], [-0.39, 2.51, 31.97], [-1.9, 5.72, 31.17], [4.94, 4.09, 30.82], [0.87, 4.13, 30.38], [1.56, 1.47, 30.07], [-0.16, 2.28, 30.11], [-1.75, 3.33, 29.72]], "largest_force_eV_per_A": 0.034}, "notes_on_the_results": {"warnings": ["ZnSe's bare levels, and so the dipole, are those of its partly filled plane, and may be far from a real surface's. So may the line-up, where the crystals hardly bond.", "In the slab of PbTi₃O₇, the elements' potentials have shifted from the bulk's by amounts that differ by 0.36 eV, and their mean places its edges."]}, "run_times": ["structure search with the learned potential PET-MAD and D3 (144 atoms): 594 s on 16 vCPUs (AMD EPYC).", "r²SCAN+rVV10 potentials and edges of a bulk crystal in our DFT code, 2 runs (2 to 22 atoms): 5 to 18 s each on 16 vCPUs (AMD EPYC, Intel Xeon).", "HSE06 band edges of a bulk crystal in our DFT code (2 atoms): 6 s on 16 vCPUs (AMD EPYC).", "HSE06 band edges of a bulk crystal in our DFT code (22 atoms): 10 s on 60 vCPUs (AMD EPYC).", "r²SCAN+rVV10 relaxation of a slab in our DFT code, 7 runs (56 to 144 atoms): 50 to 492 s each on 16 vCPUs (Intel Xeon).", "r²SCAN+rVV10 single point of a slab in our DFT code, 7 runs (56 to 144 atoms): 40 to 397 s each on 16 vCPUs (AMD EPYC, Intel Xeon)."]}